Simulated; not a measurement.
{"material": "P-4m2 Si₃Ge(210) [diamond structure (310)] on I-42d AgGaSe₂(110)", "family": "junctions of semiconductors and insulators", "design": {"substrate": "AgGaSe2", "film": "Si3Ge", "fit": 1}, "method": "One abrupt interface between two stoichiometric slabs in vacuum, at 0 K, with the film strained to the substrate. Indices are on the axes of each space group's standard setting. Each crystal was relaxed beforehand in r²SCAN+rVV10 in VASP. The learned potential PET-MAD ranked its faces and endings, and with D3 chose the arrangement, and but for magnetic metals and some other magnets set the film's thinning and inner displacements and each slab's far face, which DFT holds as they are. r²SCAN+rVV10 in our DFT code (PAW, 480 eV, dipole correction) relaxed up to 6 Å on each side of the interface, and the same atoms of each slab alone, for up to three pairs of endings. The values are those of the pair with the highest work of separation less the cost of its two cuts, which is the potential's less what the bare slabs gain in DFT. Band edges are those of the unstrained bulk crystals in HSE06, plus any spin–orbit shift from r²SCAN in VASP, lined up by the atoms' potentials in each slab's middle, and followed to the interface along any field there.", "check_against_measurements": {"summary": "The valence offsets were compared with published measurements on 103 pairs, whatever face was measured, and the conduction offsets on 40, many of them derived from measured gaps. They were 0.91 and 0.93 eV off (root mean square). Half of the valence offsets were within 0.38 eV, but 19 missed by over 1 eV, and the worst by 3.9 eV. Sorted afterwards, those with a face that is said to be made neutral by a partly filled plane, or with a warning of a field, did no better than predicting no change, and those with a gap of over 6 eV were about 1.2 eV off. The work and the dipole are unchecked. About a fifth of the library was added after this comparison: most of its magnets, ordered alloys and semimetals, every crystal of over 24 atoms, and those with Pr, Nd or a noble gas.", "properties": {"valence offset": {"bar": "missed, with a mean error in a change of 0.92 eV, against a bar of 0.35 and 1.76 for predicting no change", "least_change_taken_as_resolved": "0.95 eV"}, "conduction offset": {"bar": "missed, with a mean error in a change of 0.70 eV, against a bar of 0.35 and 1.42 for predicting no change", "least_change_taken_as_resolved": "0.95 eV"}}}, "known_limit": "Our DFT code often warns that a k-mesh, which is shifted off Γ, lacks the crystal's symmetry. For 107 bulk crystals with that warning, the HSE06 gaps were within 0.1 eV of VASP's. Its effect on the slabs is untested.", "warnings": ["Under this face, Si₃Ge's ordered cell has planes with unlike shares of Si and Ge, where a random alloy's are alike. So its bare levels and the values belong to this ordering and ending, and needn't be the alloy's.", "Si₃Ge is a small ordered cell, which stands for a crystal whose mixed atoms are usually disordered. Its gap and band edges may differ from a random one's by a few tenths of an eV.", "Nothing tests how far the two crystals would react in time, or whether this interface could be grown. Other faces, endings or oxygen contents can give very different values."], "caution": "Some of these results are doubtful; see the notes after them.", "substrate": {"formula": "AgGaSe2", "space_group": "I-42d", "lattice_lengths_A": [5.982, 5.982, 10.955], "face": "(110)", "cells_in_the_ending": 1, "outer_planes_before_relaxing": "AgGaSe₂, AgGaSe₂ at 2.2 Å", "on_the_relaxed_bare_face": "each element's outermost atom lies at a depth of 0.0 Å for Se, 1.1 Å for Ag and 1.1 Å for Ga", "hse06_gap_eV": 1.39, "r2scan_rvv10_gap_without_spin_orbit_coupling_eV": 0.83, "spin_orbit_coupling_included": true, "bare_ionisation_energy_eV": 5.96, "bare_electron_affinity_eV": 4.57}, "film": {"formula": "Si3Ge", "space_group": "P-4m2", "lattice_lengths_A": [3.868, 3.868, 5.496], "face": "(210)", "cells_in_the_ending": 1, "outer_planes_before_relaxing": "Si, SiGe at 0.9 Å, Si₂ at 1.7 Å, SiGe at 2.6 Å (the cut goes through a plane of Si₂, and leaves it partly filled, with Si)", "on_the_relaxed_bare_face": "each element's outermost atom lies at a depth of 0.0 Å for Ge and 0.2 Å for Si", "note": "The lattice lengths are the unstrained crystal's, and the bare levels the strained film's.", "hse06_gap_eV": 0.82, "r2scan_rvv10_gap_without_spin_orbit_coupling_eV": 0.47, "spin_orbit_coupling_included": true, "bare_ionisation_energy_eV": 5.16, "bare_electron_affinity_eV": 4.33}, "fit": "2 cells of Si₃Ge(210) on 2 of AgGaSe₂(110), with [1-20] along [1-10], in 92.7 Å² and 204 atoms; the film is strained by −0.3% and −2.2% in the plane and +1.0% along its normal", "values": {"valence_offset_eV": 0.82, "conduction_offset_eV": 0.25, "work_of_separation_J_per_m2": 1.35, "shortest_distance_across_A": 2.32, "interface_dipole_eV": 0.01, "alignment": "staggered (type II), with the lower conduction edge in AgGaSe₂ and the higher valence edge in Si₃Ge"}, "standard_errors": {}, "definitions": {"valence_offset_eV": "The film's valence edge less the substrate's.", "conduction_offset_eV": "The film's conduction edge less the substrate's.", "work_of_separation_J_per_m2": "The energy to part the interface into two relaxed slabs, with the film still strained.", "shortest_distance_across_A": "The shortest distance between an atom of the substrate and one of the film.", "interface_dipole_eV": "How far joining raises the film's levels against the substrate's, from where a common vacuum level puts them."}, "search": ["the learned potential PET-MAD, with D3's dispersion, relaxed 32 placings, and has a work of separation of 1.35 J/m² for this one", "AgGaSe₂ ends, before relaxing and in one cell of its face, in AgGaSe₂, AgGaSe₂ at 2.2 Å", "Si₃Ge ends, before relaxing and in one cell of its face, in Si, SiGe at 0.9 Å, Si₂ at 1.7 Å, SiGe at 2.6 Å (the cut goes through a plane of Si₂, and leaves it partly filled, with Si)", "Si₃Ge's indices are on its ordered cell's axes, and its (210) is the (310) face of its parent diamond structure", "the far face of Si₃Ge, away from the interface, is capped with hydrogen, which the count of atoms includes"], "other_endings": [], "bonding": "shortest distance across 2.32 Å (Si–Se, the film's atom first); contacts within 1.17 times their covalent radii and 0.7 Å of both atoms' shortest: Si–Se 3.2 per nm² at 2.32–2.41 Å, Si–Ga 1.1 per nm² at 2.35 Å, Si–Ag 1.1 per nm² at 2.39 Å, Ge–Ga 1.1 per nm² at 2.51 Å, Ge–Ag 1.1 per nm² at 2.52 Å", "structure": {"cell_A": [[5.17, 6.695, 0.0], [-8.671, 6.695, 0.0], [0.0, 0.0, 60.48]], "symbols": "Se Ag Ga Se Se Ag Ga Se Se Ag Ga Se Se Ag Ga Se Se Ag Ga Se Se Ag Ga Se Se Ag Ga Se Se Ag Ga Se Se Ag Ga Se Se Ag Ga Se Se Ag Ga Se Se Ag Ga Se Se Ag Ga Se Se Ag Ga Se Se Ag Ga Se Se Ag Ga Se Se Ag Ga Se Se Ag Ga Se Se Ag Ga Se Se Ag Ga Se Se Ag Ga Se Se Ag Ga Se Si Ge Si Si Si Ge Si Si Si Ge Si Si Si Ge Si Si Si Ge Si Si Si Ge Si Si Si Ge Si Si Si Ge Si Si Si Ge Si Si Si Ge Si Si Si Ge Si Si Si Ge Si Si Si Ge Si Si H H H H H H Si Ge Si Si Si Ge Si Si Si Ge Si Si Si Ge Si Si Si Ge Si Si Si Ge Si Si Si Ge Si Si Si Ge Si Si Si Ge Si Si Si Ge Si Si Si Ge Si Si Si Ge Si Si Si Ge Si Si H H H H H H", "substrate_atoms": 88, "positions_from_the_learned_potential_A": [[2.89, 6.03, 6.86], [2.32, 3.78, 7.96], [-2.22, 6.89, 7.97], [0.0, 2.49, 7.52], [-0.65, 5.83, 9.42], [-4.92, 6.54, 9.27], [-2.65, 10.12, 9.53], [-4.9, 9.23, 9.72], [0.27, 2.64, 11.52], [-1.77, 6.71, 11.66], [-6.09, 10.03, 11.65], [2.69, 5.75, 11.74], [-5.08, 9.1, 13.63], [-2.63, 10.04, 13.76], [-5.21, 6.7, 13.76], [-0.59, 5.96, 13.89], [2.87, 5.96, 15.74], [2.58, 3.35, 15.87], [-1.75, 6.7, 15.87], [0.13, 2.41, 16.0], [-0.75, 5.76, 17.86], [-5.21, 6.7, 17.99], [-2.63, 10.04, 17.99], [-4.92, 9.31, 18.12], [0.29, 2.61, 19.97], [-1.75, 6.7, 20.1], [2.58, 3.35, 20.1], [2.71, 5.76, 20.23], [-5.08, 9.1, 22.09], [-2.63, 10.04, 22.22], [-5.21, 6.7, 22.22], [-0.59, 5.96, 22.35], [2.88, 6.01, 24.21], [2.55, 3.4, 24.29], [-1.78, 6.67, 24.32], [0.11, 2.46, 24.53], [-0.74, 5.85, 26.34], [-5.12, 6.66, 26.62], [-2.72, 10.05, 26.33], [-4.97, 9.27, 26.53], [0.35, 2.66, 28.63], [-8.39, 6.74, 28.47], [-5.94, 10.02, 28.63], [2.78, 5.78, 28.25], [-4.03, 6.03, 6.86], [-4.6, 3.78, 7.96], [4.7, 6.89, 7.97], [-1.75, 9.19, 7.52], [-2.4, 12.53, 9.42], [2.0, 6.54, 9.27], [-0.9, 3.42, 9.53], [-3.15, 2.53, 9.72], [-1.48, 9.34, 11.52], [-0.02, 0.01, 11.66], [0.83, 10.03, 11.65], [-4.23, 5.75, 11.74], [1.84, 9.1, 13.63], [-0.88, 3.35, 13.76], [1.71, 6.7, 13.76], [-7.51, 5.96, 13.89], [-4.05, 5.96, 15.74], [-4.34, 3.35, 15.87], [-0.0, 0.0, 15.87], [-1.62, 9.1, 16.0], [-2.5, 12.45, 17.86], [1.71, 6.7, 17.99], [-0.88, 3.35, 17.99], [-3.17, 2.61, 18.12], [-1.46, 9.31, 19.97], [-0.0, 0.0, 20.1], [0.83, 10.04, 20.1], [-4.21, 5.76, 20.23], [1.84, 9.1, 22.09], [-0.88, 3.35, 22.22], [1.71, 6.7, 22.22], [-7.51, 5.96, 22.35], [-4.07, 5.96, 24.24], [0.84, 10.02, 24.33], [0.01, 0.06, 24.31], [-1.6, 9.09, 24.44], [-2.4, 12.43, 26.22], [1.57, 7.09, 26.23], [-0.77, 3.43, 26.58], [-3.14, 2.92, 26.67], [-1.42, 9.3, 28.27], [-1.79, 6.44, 28.69], [-4.14, 3.46, 28.79], [-4.34, 5.86, 29.13], [-0.65, 0.72, 52.54], [-3.54, 10.2, 51.67], [-7.17, 7.56, 51.63], [1.47, 2.98, 50.68], [2.97, 7.17, 50.79], [-6.62, 6.03, 49.9], [-5.1, 10.26, 49.88], [3.52, 5.73, 49.02], [-0.14, 3.17, 49.0], [-4.52, 8.73, 48.14], [-3.05, 12.94, 48.15], [0.43, 1.71, 47.27], [1.97, 5.88, 47.27], [-2.44, 11.44, 46.39], [-6.14, 8.93, 46.4], [2.5, 4.4, 45.53], [-1.12, 1.87, 45.53], [-5.55, 7.42, 44.65], [-4.07, 11.6, 44.65], [4.57, 7.08, 43.79], [0.95, 4.55, 43.78], [-3.48, 10.1, 42.9], [-7.18, 7.59, 42.91], [1.47, 3.06, 42.04], [3.02, 7.22, 42.03], [-6.58, 6.08, 41.15], [-5.11, 10.26, 41.16], [3.53, 5.74, 40.29], [-0.08, 3.21, 40.29], [-4.51, 8.76, 39.41], [-3.04, 12.94, 39.41], [0.43, 1.72, 38.55], [1.99, 5.89, 38.54], [-2.44, 11.44, 37.66], [-6.14, 8.93, 37.67], [2.5, 4.4, 36.8], [-1.12, 1.87, 36.79], [-5.55, 7.42, 35.91], [-4.07, 11.6, 35.92], [4.63, 7.08, 35.11], [0.94, 4.57, 35.05], [-3.43, 10.11, 34.16], [-7.16, 7.59, 34.13], [1.43, 3.08, 33.3], [3.1, 7.27, 33.4], [-6.57, 6.09, 32.35], [-5.14, 10.31, 32.5], [3.64, 5.78, 31.69], [-0.1, 3.5, 31.55], [-4.61, 9.05, 30.56], [-2.92, 12.34, 30.59], [1.9, 6.47, 30.27], [-0.92, 2.06, 53.15], [4.36, 6.42, 53.62], [-3.71, 8.97, 52.54], [-3.83, 11.37, 52.59], [-6.12, 7.53, 52.69], [1.1, 3.89, 51.79], [-4.98, 4.07, 52.54], [0.79, 6.85, 51.67], [-2.83, 4.22, 51.63], [-2.86, 6.33, 50.68], [-1.36, 10.52, 50.79], [-2.28, 2.68, 49.9], [-0.77, 6.91, 49.88], [-0.81, 9.07, 49.02], [-4.47, 6.52, 49.0], [-0.18, 5.39, 48.14], [1.29, 9.59, 48.15], [-3.91, 5.06, 47.27], [-2.37, 9.23, 47.27], [1.89, 8.09, 46.39], [-1.81, 5.58, 46.4], [-1.84, 7.74, 45.53], [-5.45, 5.22, 45.53], [-1.21, 4.07, 44.65], [0.26, 8.26, 44.65], [0.23, 10.42, 43.79], [-3.38, 7.89, 43.78], [0.86, 6.75, 42.9], [-2.84, 4.24, 42.91], [-2.87, 6.41, 42.04], [-1.32, 10.57, 42.03], [-2.25, 2.73, 41.15], [-0.77, 6.92, 41.16], [-0.8, 9.08, 40.29], [-4.42, 6.56, 40.29], [-0.18, 5.41, 39.41], [1.29, 9.59, 39.41], [-3.9, 5.07, 38.55], [-2.35, 9.23, 38.54], [1.89, 8.09, 37.66], [-1.81, 5.58, 37.67], [-1.84, 7.74, 36.8], [-5.45, 5.22, 36.79], [-1.21, 4.07, 35.91], [0.26, 8.26, 35.92], [0.3, 10.43, 35.1], [-3.4, 7.89, 35.02], [0.88, 6.77, 34.17], [-2.83, 4.27, 34.11], [-2.95, 6.44, 33.19], [-1.21, 10.63, 33.38], [-2.18, 2.72, 32.36], [-0.81, 6.91, 32.47], [-0.75, 9.1, 31.7], [-4.52, 6.77, 31.34], [-0.3, 5.61, 30.55], [1.4, 8.82, 30.68], [-2.43, 10.0, 30.29], [-5.26, 5.4, 53.15], [0.02, 9.77, 53.62], [0.63, 5.62, 52.54], [0.5, 8.03, 52.59], [-1.78, 4.18, 52.69], [-3.23, 7.24, 51.79]], "relaxed_positions_A": [[2.89, 6.03, 6.86], [2.32, 3.78, 7.96], [-2.22, 6.89, 7.97], [0.0, 2.49, 7.52], [-0.65, 5.83, 9.42], [-4.92, 6.54, 9.27], [-2.65, 10.12, 9.53], [-4.9, 9.23, 9.72], [0.27, 2.64, 11.52], [-1.77, 6.71, 11.66], [-6.09, 10.03, 11.65], [2.69, 5.75, 11.74], [-5.08, 9.1, 13.63], [-2.63, 10.04, 13.76], [-5.21, 6.7, 13.76], [-0.59, 5.96, 13.89], [2.87, 5.96, 15.74], [2.58, 3.35, 15.87], [-1.75, 6.7, 15.87], [0.13, 2.41, 16.0], [-0.75, 5.76, 17.86], [-5.21, 6.7, 17.99], [-2.63, 10.04, 17.99], [-4.92, 9.31, 18.12], [0.29, 2.61, 19.97], [-1.75, 6.7, 20.1], [2.58, 3.35, 20.1], [2.71, 5.76, 20.23], [-5.08, 9.1, 22.09], [-2.63, 10.04, 22.22], [-5.21, 6.7, 22.22], [-0.59, 5.96, 22.35], [2.88, 6.0, 24.21], [2.53, 3.39, 24.29], [-1.77, 6.66, 24.33], [0.09, 2.46, 24.57], [-0.76, 5.85, 26.36], [-5.1, 6.68, 26.65], [-2.72, 10.05, 26.34], [-4.97, 9.28, 26.53], [0.34, 2.62, 28.68], [-8.39, 6.71, 28.46], [-5.94, 9.99, 28.66], [2.77, 5.75, 28.25], [-4.03, 6.03, 6.86], [-4.6, 3.78, 7.96], [4.7, 6.89, 7.97], [-1.75, 9.19, 7.52], [-2.4, 12.53, 9.42], [2.0, 6.54, 9.27], [-0.9, 3.42, 9.53], [-3.15, 2.53, 9.72], [-1.48, 9.34, 11.52], [-0.02, 0.01, 11.66], [0.83, 10.03, 11.65], [-4.23, 5.75, 11.74], [1.84, 9.1, 13.63], [-0.88, 3.35, 13.76], [1.71, 6.7, 13.76], [-7.51, 5.96, 13.89], [-4.05, 5.96, 15.74], [-4.34, 3.35, 15.87], [0.0, 0.0, 15.87], [-1.62, 9.1, 16.0], [-2.5, 12.45, 17.86], [1.71, 6.7, 17.99], [-0.88, 3.35, 17.99], [-3.17, 2.61, 18.12], [-1.46, 9.31, 19.97], [0.0, 0.0, 20.1], [0.83, 10.04, 20.1], [-4.21, 5.76, 20.23], [1.84, 9.1, 22.09], [-0.88, 3.35, 22.22], [1.71, 6.7, 22.22], [-7.51, 5.96, 22.35], [-4.08, 5.98, 24.24], [0.82, 10.05, 24.31], [0.01, 0.06, 24.32], [-1.61, 9.08, 24.44], [-2.39, 12.43, 26.21], [1.57, 7.05, 26.24], [-0.79, 3.43, 26.64], [-3.16, 2.88, 26.64], [-1.42, 9.29, 28.27], [-1.84, 6.54, 28.68], [-4.15, 3.44, 28.77], [-4.36, 5.83, 29.13], [-0.64, 0.7, 52.52], [-3.54, 10.18, 51.65], [-7.16, 7.54, 51.61], [1.48, 2.96, 50.66], [2.98, 7.15, 50.78], [-6.62, 6.0, 49.89], [-5.1, 10.23, 49.86], [3.53, 5.7, 49.01], [-0.13, 3.15, 48.99], [-4.51, 8.71, 48.13], [-3.04, 12.92, 48.13], [0.43, 1.69, 47.26], [1.97, 5.86, 47.26], [-2.44, 11.41, 46.38], [-6.14, 8.9, 46.39], [2.5, 4.38, 45.52], [-1.11, 1.85, 45.51], [-5.54, 7.4, 44.63], [-4.07, 11.58, 44.64], [4.57, 7.05, 43.77], [0.96, 4.52, 43.77], [-3.47, 10.08, 42.88], [-7.17, 7.56, 42.89], [1.47, 3.04, 42.03], [3.02, 7.2, 42.02], [-6.58, 6.06, 41.14], [-5.1, 10.24, 41.15], [3.54, 5.71, 40.28], [-0.08, 3.19, 40.27], [-4.51, 8.74, 39.39], [-3.04, 12.92, 39.4], [0.44, 1.7, 38.53], [1.99, 5.86, 38.52], [-2.44, 11.41, 37.64], [-6.14, 8.9, 37.65], [2.5, 4.38, 36.79], [-1.11, 1.85, 36.78], [-5.54, 7.4, 35.9], [-4.07, 11.58, 35.9], [4.63, 7.06, 35.09], [0.93, 4.56, 35.03], [-3.43, 10.1, 34.14], [-7.15, 7.57, 34.12], [1.43, 3.05, 33.26], [3.11, 7.25, 33.38], [-6.57, 6.06, 32.35], [-5.14, 10.31, 32.48], [3.66, 5.78, 31.67], [-0.14, 3.56, 31.54], [-4.61, 9.01, 30.55], [-2.9, 12.34, 30.58], [1.89, 6.45, 30.29], [-0.92, 2.03, 53.13], [4.36, 6.4, 53.61], [-3.7, 8.95, 52.52], [-3.83, 11.35, 52.57], [-6.11, 7.51, 52.67], [1.11, 3.87, 51.78], [-4.98, 4.05, 52.52], [0.8, 6.83, 51.65], [-2.83, 4.19, 51.61], [-2.86, 6.31, 50.66], [-1.36, 10.5, 50.78], [-2.28, 2.66, 49.89], [-0.76, 6.89, 49.86], [-0.81, 9.05, 49.01], [-4.47, 6.5, 48.99], [-0.18, 5.37, 48.13], [1.29, 9.57, 48.13], [-3.9, 5.04, 47.26], [-2.37, 9.21, 47.26], [1.9, 8.07, 46.38], [-1.8, 5.56, 46.39], [-1.83, 7.72, 45.52], [-5.45, 5.19, 45.51], [-1.21, 4.05, 44.63], [0.26, 8.23, 44.64], [0.24, 10.4, 43.77], [-3.38, 7.87, 43.77], [0.86, 6.73, 42.88], [-2.84, 4.22, 42.89], [-2.87, 6.38, 42.03], [-1.31, 10.55, 42.02], [-2.24, 2.71, 41.14], [-0.77, 6.89, 41.15], [-0.8, 9.06, 40.28], [-4.41, 6.53, 40.27], [-0.17, 5.39, 39.39], [1.3, 9.57, 39.4], [-3.9, 5.05, 38.53], [-2.35, 9.21, 38.52], [1.9, 8.07, 37.64], [-1.8, 5.56, 37.65], [-1.83, 7.72, 36.79], [-5.45, 5.19, 36.78], [-1.21, 4.05, 35.9], [0.26, 8.23, 35.9], [0.3, 10.4, 35.09], [-3.41, 7.89, 35.0], [0.89, 6.76, 34.15], [-2.83, 4.24, 34.11], [-2.94, 6.41, 33.19], [-1.21, 10.61, 33.37], [-2.19, 2.7, 32.35], [-0.81, 6.89, 32.48], [-0.75, 9.07, 31.68], [-4.52, 6.75, 31.36], [-0.33, 5.65, 30.5], [1.4, 8.8, 30.67], [-2.45, 9.99, 30.3], [-5.25, 5.38, 53.13], [0.03, 9.75, 53.61], [0.63, 5.6, 52.52], [0.5, 8.0, 52.57], [-1.78, 4.16, 52.67], [-3.23, 7.22, 51.78]], "largest_force_eV_per_A": 0.027}, "notes_on_the_results": {"warnings": ["Si₃Ge's bare levels, and so the dipole, are those of its partly filled plane, and may be far from a real surface's. So may the line-up, where the crystals hardly bond.", "Alone, the slab of Si₃Ge has rearranged, moving an atom of Si by 1.3 Å, much as in the joined cell. Its bare levels are that slab's, and the work is measured against it."]}, "run_times": ["structure search with the learned potential PET-MAD and D3 (204 atoms): 622 s on 16 vCPUs (AMD EPYC).", "r²SCAN+rVV10 potentials and edges of a bulk crystal in our DFT code, 2 runs (4 to 8 atoms): 4 to 7 s each on 16 vCPUs (AMD EPYC, Intel Xeon).", "HSE06 band edges of a bulk crystal in our DFT code, 2 runs (4 to 8 atoms): 7 to 15 s each on 16 vCPUs (AMD EPYC).", "r²SCAN+rVV10 relaxation of a slab in our DFT code, 3 runs (88 to 204 atoms): 124 to 586 s each on 16 vCPUs (AMD EPYC, Intel Xeon).", "r²SCAN+rVV10 single point of a slab in our DFT code, 3 runs (88 to 204 atoms): 57 to 604 s each on 16 vCPUs (Intel Xeon)."]}